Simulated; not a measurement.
{"material": "amorphous Si₉₂La₈ oxide", "family": "silicate, aluminate and oxynitride glasses", "design": {"Al": 0, "Mg": 0, "Sr": 0, "La": 8, "Y": 0, "Sc": 0, "Ta": 0, "Ti": 0, "nitrogen": 0}, "nominal_atomic_percent": {"Si": 31.08, "La": 2.7, "O": 66.22}, "method": "One small cell of this glass, which a learned potential quenched from the melt. r²SCAN in the DFT code relaxed the atoms without spin, in a cell whose volume the potential had set, and HSE06 was run on the result. A gap lies between a cell's highest filled and lowest empty levels at Γ, so tail and defect states count. The formation energy is from the elements' crystals and O₂ and N₂ molecules, with no correction. The quench is many orders of magnitude faster than any real melt's, and the glass has no hydrogen or pores, so a deposited film may be denser or lighter. This composition may crystallise or unmix when it is really melted.", "check_against_measurements": "None of these values has been checked against measurements.", "atoms_in_the_cell": {"La": 2, "O": 53, "Si": 25}, "shows_crystalline_order": false, "formation_energy_ev_per_atom": -2.941, "r2scan_gap_ev": 4.419, "hse06_gap_ev": 5.996, "relaxation": {"converged": true, "steps": 8, "energy_change_ev": -0.114, "largest_force_left_ev_per_angstrom": 0.039}, "structure_from_the_learned_potential": {"cubic_cell_side_angstrom": 10.706, "positions_angstrom": {"La": [[4.849, 4.486, 6.495], [7.859, 8.799, 9.293]], "O": [[8.306, 3.076, 4.828], [4.596, 6.579, 6.237], [3.804, 0.789, 10.634], [1.14, 5.539, 10.679], [0.303, 0.211, 4.062], [4.048, 2.653, 1.895], [5.264, 4.423, 8.634], [1.296, 7.353, 8.826], [0.997, 8.731, 3.265], [1.524, 2.098, 8.388], [6.415, 9.542, 3.141], [5.535, 3.116, 4.11], [1.409, 10.008, 8.351], [0.385, 4.153, 4.311], [7.659, 10.487, 5.34], [7.491, 6.678, 8.436], [2.221, 6.793, 2.12], [10.214, 10.211, 1.661], [6.294, 5.351, 0.302], [2.727, 8.28, 6.943], [4.866, 9.297, 5.984], [1.136, 0.825, 6.255], [9.168, 6.042, 4.448], [9.06, 9.125, 3.685], [6.793, 9.153, 0.519], [10.558, 5.721, 2.268], [3.188, 0.145, 4.832], [1.887, 2.101, 3.954], [7.241, 7.844, 4.938], [6.971, 10.343, 7.927], [1.73, 9.932, 0.46], [3.42, 8.925, 9.536], [5.868, 0.763, 1.542], [3.162, 4.28, 3.951], [7.372, 4.01, 2.457], [7.238, 6.571, 2.609], [0.152, 7.823, 0.729], [3.485, 0.569, 7.402], [5.584, 1.103, 6.101], [6.779, 5.187, 4.778], [1.391, 4.738, 8.207], [3.318, 7.904, 4.359], [5.003, 5.11, 2.468], [1.086, 6.54, 4.522], [7.997, 1.855, 7.006], [9.931, 9.641, 9.833], [9.856, 5.747, 8.886], [2.199, 3.518, 6.19], [5.725, 2.759, 10.58], [4.289, 9.389, 1.355], [7.793, 4.132, 9.434], [10.34, 3.134, 6.804], [8.235, 4.567, 6.988]], "Si": [[7.078, 3.729, 4.031], [7.635, 6.482, 4.206], [1.844, 3.561, 4.58], [1.103, 3.359, 7.439], [3.919, 7.972, 5.88], [0.865, 6.486, 1.25], [4.292, 0.103, 6.062], [6.509, 5.318, 1.877], [7.069, 0.557, 6.64], [8.336, 5.335, 8.45], [1.886, 0.671, 7.675], [4.849, 1.739, 0.77], [4.399, 3.731, 3.034], [8.765, 3.135, 6.426], [7.548, 9.31, 4.263], [10.446, 9.728, 3.166], [10.606, 5.635, 3.884], [1.987, 7.519, 3.575], [1.652, 0.728, 4.741], [0.727, 5.874, 9.144], [0.164, 9.432, 0.389], [2.241, 8.605, 8.436], [3.32, 9.924, 0.147], [5.878, 9.828, 1.627], [6.219, 4.148, 9.887]]}}, "structure_relaxed_by_dft": {"cubic_cell_side_angstrom": 10.706, "positions_angstrom": {"La": [[4.938, 4.51, 6.555], [7.824, 8.822, 9.314]], "O": [[8.309, 3.087, 4.838], [4.586, 6.582, 6.237], [3.814, 0.79, 10.644], [1.141, 5.542, 10.678], [0.276, 0.214, 4.05], [4.075, 2.648, 1.913], [5.292, 4.41, 8.671], [1.316, 7.35, 8.823], [0.995, 8.732, 3.239], [1.537, 2.095, 8.377], [6.381, 9.539, 3.178], [5.566, 3.13, 4.118], [1.408, 10.013, 8.365], [0.392, 4.153, 4.277], [7.69, 10.509, 5.325], [7.48, 6.658, 8.474], [2.223, 6.801, 2.107], [10.2, 10.217, 1.634], [6.332, 5.358, 0.309], [2.727, 8.293, 6.938], [4.864, 9.281, 5.978], [1.118, 0.831, 6.259], [9.182, 6.045, 4.446], [9.052, 9.111, 3.651], [6.77, 9.11, 0.564], [10.555, 5.75, 2.258], [3.149, 0.113, 4.824], [1.886, 2.098, 3.96], [7.28, 7.858, 4.957], [6.922, 10.326, 7.886], [1.726, 9.916, 0.44], [3.441, 8.943, 9.529], [5.873, 0.745, 1.556], [3.186, 4.259, 3.967], [7.391, 4.038, 2.462], [7.242, 6.598, 2.611], [0.147, 7.832, 0.715], [3.472, 0.538, 7.377], [5.558, 1.079, 6.048], [6.787, 5.213, 4.768], [1.396, 4.723, 8.22], [3.316, 7.909, 4.353], [5.019, 5.111, 2.474], [1.1, 6.539, 4.503], [7.928, 1.871, 7.007], [9.921, 9.619, 9.809], [9.864, 5.737, 8.87], [2.17, 3.523, 6.183], [5.744, 2.758, 10.611], [4.267, 9.394, 1.375], [7.824, 4.107, 9.453], [10.316, 3.136, 6.825], [8.199, 4.56, 7.009]], "Si": [[7.097, 3.751, 4.026], [7.649, 6.501, 4.202], [1.852, 3.556, 4.573], [1.095, 3.351, 7.441], [3.907, 7.967, 5.873], [0.866, 6.504, 1.237], [4.271, 0.081, 6.033], [6.517, 5.338, 1.883], [7.036, 0.546, 6.623], [8.329, 5.334, 8.475], [1.882, 0.668, 7.67], [4.864, 1.729, 0.784], [4.422, 3.731, 3.043], [8.735, 3.14, 6.443], [7.557, 9.32, 4.257], [10.44, 9.732, 3.134], [10.617, 5.641, 3.863], [1.993, 7.524, 3.556], [1.627, 0.717, 4.738], [0.733, 5.874, 9.145], [0.147, 9.442, 0.359], [2.253, 8.617, 8.443], [3.317, 9.925, 0.157], [5.863, 9.811, 1.649], [6.261, 4.131, 9.916]]}}, "run_times": ["a learned potential's quench at 7 K/ps in LAMMPS, 4 melts to a run, 4 runs (400 to 402 atoms): 4,200 to 4,970 s each on 4 vCPUs (AMD EPYC, Intel Xeon).", "a learned potential's quench of 6 small cells in LAMMPS (80 atoms): 212 s on 4 vCPUs (AMD EPYC).", "r²SCAN relaxation, 6 runs (80 atoms): 31 to 112 s each on 16 vCPUs (AMD EPYC, Intel Xeon).", "r²SCAN single point, 6 runs (80 atoms): 5 to 7 s each on 16 vCPUs (AMD EPYC).", "HSE06 single point, 6 runs (80 atoms): 11 to 45 s each on 16 vCPUs (AMD EPYC, Intel Xeon)."]}